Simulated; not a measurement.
{"material": "Fd-3m TiW(100) [bcc (100)] on P2₁/m TiS₃(10-1)", "family": "metals on semiconductors and insulators", "design": {"substrate": "TiS3", "film": "TiW", "fit": 1}, "method": "One abrupt interface between two stoichiometric slabs in vacuum, at 0 K, with the film strained to the substrate. Indices are on the axes of each space group's standard setting. Each crystal was relaxed beforehand in r²SCAN+rVV10 in VASP. The learned potential PET-MAD ranked its faces and endings, and with D3 chose the arrangement, and but for magnetic metals and some other magnets set the film's thinning and inner displacements and each slab's far face, which DFT holds as they are. r²SCAN+rVV10 in our DFT code (PAW, 480 eV, dipole correction) relaxed up to 6 Å on each side of the interface, and the same atoms of each slab alone, for up to three pairs of endings. The values are those of the pair with the highest work of separation less the cost of its two cuts, which is the potential's less what the bare slabs gain in DFT. Band edges are those of the unstrained bulk crystals in HSE06, plus any spin–orbit shift from r²SCAN in VASP, lined up by the atoms' potentials in each slab's middle, and followed to the interface along any field there.", "check_against_measurements": {"summary": "The barriers were compared with published measurements on 249 pairs, whatever face was measured and with a pair's two barriers related by its measured gap, and were 0.45 eV off for electrons and 0.53 for holes (root mean square), with the largest misses on wide gaps. Their differences between two substrates under one metal beat predicting none, though for electrons only narrowly without the gaps of over 5 eV, but those between two metals on one substrate didn't: they were 0.44 eV off against 0.38, though 70% of those measured at 0.2 eV or more had the right sign. The works were compared with those of 62 pairs, mostly from liquid drops on ceramics or glass and then raised by 28% (the median by which the solid metals' calculated surface energies exceed their liquids' measured surface tensions), and were 0.76 J/m² too high on average, most of all on nitrides, SiC and diamond, and their differences were worse than predicting none (1.04 against 0.54 J/m²). The dipole is unchecked. Where two metals' barriers were calculated to differ by 0.65 eV or more, the measured difference was typically a third of that, so a ranking of metals is the calculation's, and may not hold in real contacts. The 25 electron barriers that were calculated at 0.6 eV or less, with 1.5 eV or more for holes, were 0.5 eV too low on average. About a fifth of the library was added after this comparison: most of its magnets, ordered alloys and semimetals, every crystal of over 24 atoms, and those with Pr, Nd or a noble gas. Eleven electron barriers with those metals, seven of them Cr's, were then 0.77 eV off, or 0.43 without Cr on BN, which was 2.2 eV too low. Three more were stopped unfinished.", "properties": {"electron barrier": {"bar": "missed, with an error in a change of substrate of 0.63 eV, against a bar of 0.40 and 1.31 for predicting no change", "least_change_taken_as_resolved": "0.65 eV"}, "hole barrier": {"bar": "missed, with an error in a change of substrate of 0.80 eV, against a bar of 0.40 and 1.71 for predicting no change", "least_change_taken_as_resolved": "0.8 eV"}}, "failed": {"a barrier's change between two metals on one substrate": "an error of 0.44 eV, against a bar of 0.40 and 0.38 for predicting no change", "work of separation": "an error in a change of 1.04 J/m², against a bar of 0.45 and 0.54 for predicting no change"}}, "known_limit": "Against measurements of liquid metals on crystals with a gap, this method's works of separation did worse than predicting no change. They are those of ideal, clean faces, and can be many times the measured ones, above all on diamond, SiC and nitrides.", "warnings": ["TiW is a small ordered cell, which stands for a crystal whose mixed atoms are usually disordered.", "Nothing tests how far the two crystals would react in time, or whether this interface could be grown. Other faces, endings or oxygen contents can give very different values."], "caution": "Some of these results are doubtful; see the notes after them.", "substrate": {"formula": "TiS3", "space_group": "P2_1/m", "lattice_lengths_A": [4.988, 3.403, 8.81], "face": "(10-1)", "cells_in_the_ending": 1, "outer_planes_before_relaxing": "S, S₂ at 0.4 Å, Ti at 0.7 Å, Ti at 1.9 Å", "on_the_relaxed_bare_face": "each element's outermost atom lies at a depth of 0.0 Å for S and 0.8 Å for Ti", "hse06_gap_eV": 1.09, "r2scan_rvv10_gap_without_spin_orbit_coupling_eV": 0.49, "spin_orbit_coupling_included": false, "bare_ionisation_energy_eV": 5.72, "bare_electron_affinity_eV": 4.63}, "film": {"formula": "TiW", "space_group": "Fd-3m", "lattice_lengths_A": [6.341, 6.341, 6.341], "face": "(100)", "cells_in_the_ending": 1, "outer_planes_before_relaxing": "TiW, TiW at 1.6 Å", "on_the_relaxed_bare_face": "each element's outermost atom lies at a depth of 0.0 Å for Ti and 0.2 Å for W", "note": "The lattice lengths are the unstrained crystal's, and the bare levels the strained film's.", "bare_work_function_eV": 3.95}, "fit": "5 cells of TiW(100) on 3 of TiS₃(10-1), with [031] along [101], in 97.5 Å² and 200 atoms; the film is strained by +1.8% and −4.8% in the plane and +2.1% along its normal", "values": {"electron_barrier_eV": 0.19, "hole_barrier_eV": 0.9, "work_of_separation_J_per_m2": 4.46, "shortest_distance_across_A": 2.34, "interface_dipole_eV": -0.86}, "standard_errors": {"electron_barrier_eV": 0.2, "hole_barrier_eV": 0.2, "interface_dipole_eV": 0.2}, "definitions": {"electron_barrier_eV": "The substrate's conduction edge less the Fermi level.", "hole_barrier_eV": "The Fermi level less the substrate's valence edge.", "work_of_separation_J_per_m2": "The energy to part the interface into two relaxed slabs, with the film still strained.", "shortest_distance_across_A": "The shortest distance between an atom of the substrate and one of the film.", "interface_dipole_eV": "How far joining raises the film's levels against the substrate's, from where a common vacuum level puts them.", "standard_errors": "Rough allowances for tied endings, a field in a slab, charge in r²SCAN's bands or a semimetal's gap on the k-mesh. They aren't statistical, and leave out the method's own error."}, "search": ["the learned potential PET-MAD, with D3's dispersion, relaxed 32 placings, and has a work of separation of 4.78 J/m² for this one", "TiS₃ ends, before relaxing and in one cell of its face, in S, S₂ at 0.4 Å, Ti at 0.7 Å, Ti at 1.9 Å", "TiW ends, before relaxing and in one cell of its face, in TiW, TiW at 1.6 Å", "TiW's indices are on its ordered cell's axes, and its (100) is the (100) face of its parent bcc"], "other_endings": [], "bonding": "shortest distance across 2.34 Å (Ti–S, the film's atom first); contacts within 1.17 times their covalent radii and 0.7 Å of both atoms' shortest: Ti–S 22.6 per nm² at 2.34–2.85 Å, W–S 21.5 per nm² at 2.37–2.81 Å, W–Ti 1.0 per nm² at 3.04 Å, Ti–Ti 1.0 per nm² at 3.08 Å", "structure": {"cell_A": [[0.0, 9.548, 0.0], [-10.209, 0.0, 0.0], [0.0, 0.0, 48.0]], "symbols": "S S S Ti Ti S S S S S S Ti Ti S S S S S S Ti Ti S S S S S S Ti Ti S S S S S S Ti Ti S S S S S S Ti Ti S S S S S S Ti Ti S S S S S S Ti Ti S S S S S S Ti Ti S S S S S S Ti Ti S S S S S S Ti Ti S S S S S S Ti Ti S S S S S S Ti Ti S S S S S S Ti Ti S S S S S S Ti Ti S S S Ti W Ti W Ti W Ti W Ti W Ti W Ti W Ti W Ti W Ti W Ti W Ti W Ti W Ti W Ti W Ti W Ti W Ti W Ti W Ti W Ti W Ti W Ti W Ti W Ti W Ti W Ti W Ti W Ti W Ti W Ti W Ti W Ti W Ti W Ti W Ti W Ti W Ti W Ti W Ti W", "substrate_atoms": 120, "positions_from_the_learned_potential_A": [[-5.95, 6.17, 6.93], [-5.96, 2.99, 7.11], [-4.25, 8.89, 7.25], [-4.25, 4.7, 7.78], [-5.96, 7.97, 8.8], [-5.95, 3.48, 9.1], [-4.25, 0.2, 9.1], [-4.25, 6.39, 9.6], [-5.96, 8.18, 11.46], [-5.96, 4.79, 11.84], [-4.25, 1.44, 11.85], [-4.25, 6.56, 12.18], [-5.96, 0.46, 13.38], [-5.96, 5.58, 13.71], [-4.25, 2.24, 13.72], [-4.25, 8.39, 14.1], [-5.96, 0.65, 16.03], [-5.96, 6.8, 16.4], [-4.25, 3.46, 16.41], [-4.25, 8.57, 16.74], [-5.96, 2.47, 17.95], [-5.96, 7.59, 18.27], [-4.25, 4.25, 18.28], [-4.25, 0.85, 18.66], [-5.96, 2.66, 20.59], [-5.96, 8.81, 20.97], [-4.25, 5.47, 20.98], [-4.25, 1.04, 21.31], [-5.96, 4.49, 22.51], [-5.96, 0.06, 22.84], [-4.25, 6.26, 22.85], [-4.25, 2.84, 23.21], [-6.0, 4.72, 25.12], [-6.0, 1.61, 26.15], [-4.16, 7.85, 26.72], [-4.24, 3.04, 25.6], [-5.75, 6.23, 26.93], [-5.29, 0.61, 28.88], [-2.21, 9.16, 28.71], [-4.07, 4.59, 27.83], [-2.55, 6.17, 6.93], [-2.56, 2.99, 7.11], [-0.85, 8.89, 7.25], [-0.85, 4.7, 7.78], [-2.55, 7.97, 8.8], [-2.55, 3.48, 9.1], [-0.85, 0.2, 9.1], [-0.85, 6.39, 9.6], [-2.55, 8.18, 11.46], [-2.55, 4.79, 11.84], [-0.85, 1.44, 11.85], [-0.85, 6.56, 12.18], [-2.55, 0.46, 13.38], [-2.55, 5.58, 13.71], [-0.85, 2.24, 13.72], [-0.85, 8.39, 14.1], [-2.55, 0.65, 16.03], [-2.55, 6.8, 16.4], [-0.85, 3.46, 16.41], [-0.85, 8.57, 16.74], [-2.55, 2.47, 17.95], [-2.55, 7.59, 18.27], [-0.85, 4.25, 18.28], [-0.85, 0.85, 18.66], [-2.55, 2.66, 20.59], [-2.55, 8.81, 20.97], [-0.85, 5.47, 20.98], [-0.85, 1.04, 21.31], [-2.55, 4.49, 22.51], [-2.55, 0.06, 22.84], [-0.85, 6.26, 22.85], [-0.86, 2.81, 23.12], [-2.48, 4.74, 25.26], [-2.63, 1.45, 25.95], [-0.98, 7.66, 25.74], [-0.9, 2.88, 25.41], [-2.39, 6.38, 27.13], [-1.36, 2.54, 28.79], [-9.4, 8.23, 28.7], [-0.34, 5.37, 28.58], [-9.36, 6.17, 6.93], [-9.36, 2.99, 7.11], [-7.66, 8.89, 7.25], [-7.66, 4.7, 7.78], [-9.36, 7.97, 8.8], [-9.36, 3.48, 9.1], [-7.66, 0.2, 9.1], [-7.65, 6.39, 9.6], [-9.36, 8.18, 11.46], [-9.36, 4.79, 11.84], [-7.66, 1.44, 11.85], [-7.66, 6.56, 12.18], [-9.36, 0.46, 13.38], [-9.36, 5.58, 13.71], [-7.66, 2.24, 13.72], [-7.66, 8.39, 14.1], [-9.36, 0.65, 16.03], [-9.36, 6.8, 16.4], [-7.66, 3.46, 16.41], [-7.66, 8.57, 16.74], [-9.36, 2.47, 17.95], [-9.36, 7.59, 18.27], [-7.66, 4.25, 18.28], [-7.66, 0.85, 18.66], [-9.36, 2.66, 20.59], [-9.36, 8.81, 20.97], [-7.66, 5.47, 20.98], [-7.66, 1.04, 21.31], [-9.36, 4.49, 22.51], [-9.36, 0.06, 22.84], [-7.66, 6.26, 22.85], [-7.66, 2.8, 23.14], [-9.39, 4.67, 25.4], [-9.4, 1.39, 25.83], [-7.51, 7.5, 25.9], [-7.73, 2.93, 25.43], [-9.45, 6.72, 26.72], [-8.42, 1.55, 28.82], [-6.45, 7.28, 28.91], [-7.39, 4.4, 28.63], [-9.46, 8.22, 41.07], [-8.43, 1.54, 40.82], [-7.41, 9.17, 39.44], [-0.27, 0.58, 39.43], [-8.43, 1.54, 37.84], [-9.46, 8.22, 37.8], [-0.27, 0.58, 36.21], [-7.41, 9.18, 36.2], [-9.45, 8.22, 34.59], [-8.44, 1.54, 34.61], [-7.4, 9.18, 32.98], [-0.27, 0.58, 32.97], [-8.44, 1.56, 31.43], [-9.45, 8.21, 31.43], [-0.25, 0.6, 29.71], [-7.43, 9.21, 29.91], [-5.37, 0.58, 41.07], [-4.34, 3.45, 40.82], [-3.33, 1.54, 39.44], [-6.39, 2.49, 39.43], [-4.35, 3.45, 37.84], [-5.37, 0.58, 37.8], [-6.39, 2.49, 36.21], [-3.33, 1.54, 36.2], [-5.37, 0.58, 34.6], [-4.35, 3.45, 34.61], [-3.32, 1.53, 32.98], [-6.4, 2.5, 32.99], [-4.34, 3.43, 31.41], [-5.35, 0.57, 31.45], [-6.37, 2.52, 29.73], [-3.29, 1.5, 29.92], [-7.42, 4.4, 41.07], [-6.38, 7.27, 40.82], [-5.37, 5.35, 39.44], [-8.43, 6.31, 39.43], [-6.39, 7.27, 37.84], [-7.41, 4.4, 37.8], [-8.44, 6.31, 36.21], [-5.37, 5.36, 36.2], [-7.42, 4.4, 34.6], [-6.39, 7.26, 34.61], [-5.37, 5.35, 32.96], [-8.43, 6.31, 32.97], [-6.35, 7.26, 31.44], [-7.41, 4.39, 31.41], [-8.47, 6.27, 29.73], [-5.37, 5.3, 29.81], [-3.33, 6.31, 41.07], [-2.3, 9.18, 40.82], [-1.29, 7.26, 39.44], [-4.35, 8.22, 39.43], [-2.31, 9.18, 37.84], [-3.33, 6.31, 37.8], [-4.35, 8.22, 36.21], [-1.29, 7.27, 36.2], [-3.33, 6.31, 34.6], [-2.31, 9.17, 34.6], [-1.29, 7.26, 32.94], [-4.34, 8.2, 32.98], [-2.32, 9.17, 31.36], [-3.34, 6.31, 31.36], [-4.22, 8.06, 29.43], [-1.25, 7.25, 29.78], [-1.29, 2.49, 41.07], [-0.26, 5.36, 40.82], [-9.45, 3.44, 39.44], [-2.31, 4.4, 39.43], [-0.27, 5.36, 37.84], [-1.29, 2.49, 37.8], [-2.31, 4.4, 36.21], [-9.46, 3.45, 36.2], [-1.29, 2.49, 34.6], [-0.27, 5.36, 34.6], [-9.47, 3.45, 32.96], [-2.32, 4.42, 32.97], [-0.29, 5.35, 31.38], [-1.3, 2.52, 31.42], [-2.44, 4.49, 29.63], [-9.47, 3.48, 29.82]], "relaxed_positions_A": [[-5.95, 6.17, 6.93], [-5.96, 2.99, 7.11], [-4.25, 8.89, 7.25], [-4.25, 4.7, 7.78], [-5.96, 7.97, 8.8], [-5.95, 3.48, 9.1], [-4.25, 0.2, 9.1], [-4.25, 6.39, 9.6], [-5.96, 8.18, 11.46], [-5.96, 4.79, 11.84], [-4.25, 1.44, 11.85], [-4.25, 6.56, 12.18], [-5.96, 0.46, 13.38], [-5.96, 5.58, 13.71], [-4.25, 2.24, 13.72], [-4.25, 8.39, 14.1], [-5.96, 0.65, 16.03], [-5.96, 6.8, 16.4], [-4.25, 3.46, 16.41], [-4.25, 8.57, 16.74], [-5.96, 2.47, 17.95], [-5.96, 7.59, 18.27], [-4.25, 4.25, 18.28], [-4.25, 0.85, 18.66], [-5.96, 2.66, 20.59], [-5.96, 8.81, 20.97], [-4.25, 5.47, 20.98], [-4.25, 1.04, 21.31], [-5.96, 4.49, 22.51], [-5.96, 0.06, 22.84], [-4.25, 6.26, 22.85], [-4.26, 2.84, 23.2], [-5.99, 4.71, 25.13], [-5.99, 1.56, 26.09], [-4.13, 7.87, 26.69], [-4.26, 3.02, 25.62], [-5.77, 6.34, 26.92], [-5.27, 0.66, 28.87], [-2.2, 9.15, 28.74], [-4.12, 4.62, 27.76], [-2.55, 6.17, 6.93], [-2.56, 2.99, 7.11], [-0.85, 8.89, 7.25], [-0.85, 4.7, 7.78], [-2.55, 7.97, 8.8], [-2.55, 3.48, 9.1], [-0.85, 0.2, 9.1], [-0.85, 6.39, 9.6], [-2.55, 8.18, 11.46], [-2.55, 4.79, 11.84], [-0.85, 1.44, 11.85], [-0.85, 6.56, 12.18], [-2.55, 0.46, 13.38], [-2.55, 5.58, 13.71], [-0.85, 2.24, 13.72], [-0.85, 8.39, 14.1], [-2.55, 0.65, 16.03], [-2.55, 6.8, 16.4], [-0.85, 3.46, 16.41], [-0.85, 8.57, 16.74], [-2.55, 2.47, 17.95], [-2.55, 7.59, 18.27], [-0.85, 4.25, 18.28], [-0.85, 0.85, 18.66], [-2.55, 2.66, 20.59], [-2.55, 8.81, 20.97], [-0.85, 5.47, 20.98], [-0.85, 1.04, 21.31], [-2.55, 4.49, 22.51], [-2.55, 0.06, 22.84], [-0.85, 6.26, 22.85], [-0.85, 2.8, 23.11], [-2.48, 4.7, 25.22], [-2.61, 1.44, 25.95], [-1.03, 7.66, 25.68], [-0.88, 2.88, 25.42], [-2.35, 6.36, 27.1], [-1.38, 2.55, 28.76], [-9.4, 8.26, 28.67], [-0.38, 5.4, 28.51], [-9.36, 6.17, 6.93], [-9.36, 2.99, 7.11], [-7.66, 8.89, 7.25], [-7.66, 4.7, 7.78], [-9.36, 7.97, 8.8], [-9.36, 3.48, 9.1], [-7.66, 0.2, 9.1], [-7.65, 6.39, 9.6], [-9.36, 8.18, 11.46], [-9.36, 4.79, 11.84], [-7.66, 1.44, 11.85], [-7.66, 6.56, 12.18], [-9.36, 0.46, 13.38], [-9.36, 5.58, 13.71], [-7.66, 2.24, 13.72], [-7.66, 8.39, 14.1], [-9.36, 0.65, 16.03], [-9.36, 6.8, 16.4], [-7.66, 3.46, 16.41], [-7.66, 8.57, 16.74], [-9.36, 2.47, 17.95], [-9.36, 7.59, 18.27], [-7.66, 4.25, 18.28], [-7.66, 0.85, 18.66], [-9.36, 2.66, 20.59], [-9.36, 8.81, 20.97], [-7.66, 5.47, 20.98], [-7.66, 1.04, 21.31], [-9.36, 4.49, 22.51], [-9.36, 0.06, 22.84], [-7.66, 6.26, 22.85], [-7.66, 2.8, 23.12], [-9.38, 4.66, 25.45], [-9.38, 1.38, 25.79], [-7.52, 7.52, 25.88], [-7.71, 2.94, 25.42], [-9.49, 6.77, 26.74], [-8.44, 1.56, 28.84], [-6.41, 7.26, 28.97], [-7.4, 4.35, 28.62], [-9.46, 8.21, 41.09], [-8.43, 1.53, 40.83], [-7.42, 9.17, 39.46], [-0.27, 0.58, 39.45], [-8.44, 1.53, 37.85], [-9.46, 8.22, 37.82], [-0.27, 0.58, 36.22], [-7.42, 9.17, 36.22], [-9.45, 8.21, 34.6], [-8.44, 1.53, 34.63], [-7.41, 9.17, 33.0], [-0.27, 0.57, 32.98], [-8.45, 1.55, 31.44], [-9.45, 8.21, 31.44], [-0.26, 0.61, 29.72], [-7.42, 9.19, 29.91], [-5.38, 0.58, 41.09], [-4.35, 3.44, 40.83], [-3.33, 1.53, 39.46], [-6.39, 2.49, 39.45], [-4.35, 3.44, 37.85], [-5.38, 0.58, 37.82], [-6.4, 2.49, 36.22], [-3.33, 1.53, 36.22], [-5.37, 0.58, 34.61], [-4.36, 3.44, 34.64], [-3.32, 1.53, 32.99], [-6.41, 2.49, 33.0], [-4.34, 3.44, 31.44], [-5.34, 0.57, 31.48], [-6.39, 2.49, 29.8], [-3.27, 1.52, 29.94], [-7.42, 4.39, 41.09], [-6.39, 7.26, 40.83], [-5.37, 5.35, 39.46], [-8.44, 6.31, 39.45], [-6.4, 7.26, 37.85], [-7.42, 4.4, 37.82], [-8.44, 6.31, 36.22], [-5.38, 5.35, 36.22], [-7.43, 4.39, 34.6], [-6.39, 7.26, 34.63], [-5.39, 5.34, 32.99], [-8.44, 6.3, 32.98], [-6.36, 7.24, 31.45], [-7.42, 4.39, 31.43], [-8.49, 6.26, 29.65], [-5.38, 5.25, 29.82], [-3.33, 6.3, 41.09], [-2.3, 9.17, 40.83], [-1.29, 7.26, 39.46], [-4.35, 8.21, 39.45], [-2.31, 9.17, 37.85], [-3.33, 6.31, 37.82], [-4.36, 8.22, 36.22], [-1.29, 7.26, 36.22], [-3.33, 6.31, 34.6], [-2.31, 9.17, 34.63], [-1.27, 7.26, 32.96], [-4.34, 8.2, 32.98], [-2.31, 9.16, 31.39], [-3.34, 6.31, 31.38], [-4.22, 8.08, 29.42], [-1.24, 7.25, 29.78], [-1.29, 2.49, 41.09], [-0.26, 5.35, 40.83], [-9.46, 3.44, 39.46], [-2.31, 4.4, 39.45], [-0.27, 5.35, 37.85], [-1.29, 2.49, 37.82], [-2.31, 4.4, 36.22], [-9.46, 3.44, 36.22], [-1.29, 2.49, 34.6], [-0.27, 5.35, 34.62], [-9.48, 3.44, 32.97], [-2.31, 4.43, 32.98], [-0.31, 5.35, 31.36], [-1.31, 2.52, 31.44], [-2.49, 4.54, 29.58], [-9.51, 3.49, 29.81]], "largest_force_eV_per_A": 0.021}, "notes_on_the_results": {"warnings": ["The Fermi level has reached r²SCAN's own conduction band, whose carriers hold it back, so the barriers are less sure. The edges are read just behind the relaxed atoms.", "The joined cell has rearranged, moving an atom of S in TiS₃ by 2.6 Å, and another search could end elsewhere.", "The crystals have begun to react or mix, and the values include that. These atoms have lost at least half of their shortest bonds to their own crystal, and are bonded to the other: 5 S of TiS₃ (from S to Ti), 2 S of TiS₃ (from S to W) and 1 S of TiS₃ (from Ti to Ti)."]}, "run_times": ["structure search with the learned potential PET-MAD and D3 (200 atoms): 469 s on 16 vCPUs (AMD EPYC).", "r²SCAN+rVV10 potentials and edges of a bulk crystal in our DFT code (8 atoms): 4 s on 16 vCPUs (AMD EPYC).", "HSE06 band edges of a bulk crystal in our DFT code (8 atoms): 6 s on 16 vCPUs (AMD EPYC).", "r²SCAN+rVV10 relaxation of a slab in our DFT code, 3 runs (80 to 200 atoms): 89 to 884 s each on 16 vCPUs (AMD EPYC, Intel Xeon).", "r²SCAN+rVV10 single point of a slab in our DFT code (200 atoms): 296 s on 60 vCPUs (AMD EPYC).", "r²SCAN+rVV10 single point of a slab in our DFT code, 2 runs (80 to 120 atoms): 103 to 127 s each on 16 vCPUs (AMD EPYC)."]}